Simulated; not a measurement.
{"formula": "Ba2ZrTe2S2", "space_group": "I4/mmm", "property": "effective masses", "method": {"name": "r²SCAN+rVV10 without spin–orbit coupling or phonons, as the bare bands' conductivity masses, averaged over each edge's carriers at 300 K", "program": "The DFT code and BoltzTraP2 26.3.1"}, "notes": ["A carrier's mass is the harmonic mean over directions.", "The distance to the next band is the least at one k-point, among the states within 0.1 eV of the edge.", "Spin–orbit coupling on its heavy atoms can change the masses markedly.", "Values are capped at 50 mₑ. A heavier mass is only rough, and the interpolation's noise can make it far too light.", "The remaining notes are on the crystal's structure and ground state.", "With spin–orbit coupling a gap in r²SCAN+rVV10 is usually too narrow, so it needn't be nearer the real one than the gap without."], "caution": "Some of these results are doubtful; see the notes after them.", "values": {"electron_mass_mₑ": 0.31, "electron_masses_by_direction_mₑ": {"in the ab plane": 0.21, "along c": "over 50"}, "electron_density_of_states_mass_mₑ": 0.98, "effective_density_of_conduction_states_at_300_K_per_cm3": 2.4e+19, "conduction_bottom_at": "Γ", "distance_to_the_next_conduction_band_eV": 0.67, "hole_mass_mₑ": 0.44, "hole_masses_by_direction_mₑ": {"in the ab plane": 0.67, "along c": 0.26}, "hole_density_of_states_mass_mₑ": 0.44, "effective_density_of_valence_states_at_300_K_per_cm3": 7.4e+18, "valence_top_at": "Γ", "distance_to_the_next_valence_band_eV": 0.09}, "structure": {"cell": {"a": 5.026, "c": 17.404}, "sites": [["Ba", "4e", 0, 0, 0.3692], ["Zr", "2a", 0, 0, 0], ["Te", "4e", 0, 0, 0.1684], ["S", "4c", 0, 0.5, 0]], "relaxed_in": "r²SCAN+rVV10", "starting_structure": "a guess, made by putting other elements into another crystal's structure, and relaxing or resizing it with learned potentials"}, "ground_state": {"method": "r²SCAN+rVV10", "program": "dft", "energy_above_hull_meV_per_atom": 0, "magnetic_order": "none"}, "notes_on_the_results": {"notes": ["Electrons, whose edge lies at Γ: 0.21 mₑ in the ab plane and 5400 along c, with a harmonic mean of 0.31. Their density-of-states mass, with all bands and valleys, is 0.98 mₑ. At the edge's own wavevector, the next band lies 0.76 eV higher. Among the states within 0.1 eV of the edge, that vertical distance falls to about 0.67 eV.", "The remaining notes are on the crystal's structure and ground state.", "In r²SCAN+rVV10, a gap as narrow as this crystal's is often half the real one, or less."], "on_the_method": {"known_error": "Spin–orbit coupling takes much of this crystal's gap, so these masses can be far off, which our tests don't cover."}}, "run_times": {"this_property": ["r²SCAN+rVV10 single point with band energies, 2 runs (7 atoms, 100 k-points): 6 s (bands at 1 k-point) and 10 s (bands at 30 k-points) on 4 vCPUs (AMD EPYC).", "r²SCAN+rVV10 single point with band energies, 5 runs (7 atoms, 100 k-points): from 6 s (bands at 218 k-points) to 31 s (bands at 320 k-points) on 16 vCPUs (AMD EPYC), summing to 65 s.", "BoltzTraP2, band interpolation and Boltzmann transport (7 atoms, 4 bands, 515 irreducible k-points): 14 s on 4 vCPUs (AMD EPYC).", "Together these used 19 vCPU-minutes."]}}